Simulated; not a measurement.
{"reaction": "HfCl4 + cyclo[NHSiH2NHSiH2] → Hf(NHSiH2NHSiH2Cl)Cl3", "site": "cyclo[NHSiH2NHSiH2] stands for a silazane ring of two Si. The surface is silicon nitride.", "what": "Exchange, which opens the ring. It breaks Hf–Cl and Si–N, and makes Hf–N and Si–Cl.", "about": "In area-selective deposition, unwanted growth often starts at a few sites or flaws of the surface that should stay bare. This is one first reaction at such a site, of a precursor, a fragment of one, an inhibitor, a co-reactant or a by-product. The second reactant is a small molecule that stands for one site of a surface, and its other groups only cap the bonds that would go on into the solid. It's free in the gas, so it lacks the solid's stiffness, crowding and neighbouring sites, and a cap that bends round and binds can set a value or a trend. Each molecule is taken as a monomer, though some dimerise, as many of Al's do. The entropies and rates are those of two free molecules, so they don't give a chance of sticking to a surface. The reaction was listed by rule, so the same pair may react faster in another way, and its molecules may never have been made. A complex may be held by a cap, and needn't be the lowest. Formulas show which atoms were joined at the start, and no multiple bonds.", "method": {"program": "PySCF 2.15.1, in Gaussian basis sets with density fitting. Elements beyond Kr have scalar-relativistic core potentials, and lighter ones no relativity.", "search": "The learned potential OrbMol-v2 searched each molecule's shapes, conformers and spins. It sought the path from random guesses with the bonds half made, and by drawing the free molecules together, and followed each saddle down on both sides. Isomers of one complex are taken to interconvert freely.", "structures": "The lowest few forms of each molecule and the lowest path's saddles were relaxed in ωB97X-D3(BJ), in def2-TZVP with def2-SVP on C and H. So were that path's intermediates, and the reactants' complex and the deepest one where the potential binds them by over 34 kJ/mol, in one whole spin. That functional also gave the harmonic vibrations (by finite differences), the dipoles, the Mayer bond orders and the Hirshfeld charges, whose free atoms are spherical, spin-restricted Hartree–Fock ones.", "energies": "Single points on those structures in def2-TZVPD, with no counterpoise correction. ωB97M-V is the main method, and each molecule has the spin that is lowest in it. Open shells are unrestricted, and so is a singlet saddle, pair's complex or molecule with a partly filled d shell, where ωB97X-D3(BJ) finds that lower. Those states were tested for stability only in that functional, from which the others start. The d⁰ molecules of Cr, Ru and Os were tested too, unless a doubt says otherwise, but are taken as open shells only where all four functionals prefer that by 8 kJ/mol or more, since exact exchange favours it. Other singlet molecules are restricted and untested. r²SCAN has no exact exchange, and usually puts barriers too low. Spin–orbit coupling is left out, but for the levels of free O, OH and halogen atoms, which are from separate first-order PBE0 runs in our DFT code.", "CCSD(T)": "On restricted Hartree–Fock orbitals with a frozen core, in def2-TZVPP, plus MP2's change on going to def2-QZVPP. It isn't extrapolated to a complete basis. Transition metals' outer s and p shells, and the d shells of Ga to Br and In to I, are correlated in these valence bases with no counterpoise correction, which overbinds their saddles and complexes (by up to 26 kJ/mol, or 39%, in a few tests in MP2).", "thermal_terms": "Ideal gases at 1 bar, of rigid rotors with unscaled harmonic vibrations, each in one conformer. The entropy of modes under about 100 cm⁻¹ is damped by Grimme's formula. All the methods share these terms.", "rates": "Transition-state theory from the free reactants over each saddle, with Eckart's tunnelling. That is in series with their meeting, as hard spheres 5 Å across, and with the products' parting, by detailed balance with such a meeting (or for a single product, with its falling apart at kT/h). They're forward rates, in the limit of high pressure, with any complex in a steady state. An error of 10 kJ/mol changes one eightfold at 300 °C. The shared entropies' error can be tenfold too, and isn't in the spread."}, "known_errors": ["Against measurements on small molecules, ωB97M-V missed three of our five marks. Its reaction enthalpies are off by 7 kJ/mol on average (8%) in 27 cases with no transition metal, which passed, and by 20 (24%) in 14 with one, which missed. Its 16 rates of abstraction are off threefold on average, which passed. Its 12 other rates are off twentyfold, and their changes between like cases by 106%, which missed. The worst are its only two of transition metals: Ti(NMe2)4 with NH3 is ten million times too slow, for no known reason, and Fe(CO)4 with H2, which changes spin, 20,000 times too fast. Its 20 activation energies are off by 7 kJ/mol (42%), which missed. In that order CCSD(T), which lacks that Ti case, is off by 6%, 16%, elevenfold, eightfold and 21%. Four more cases have no calculated rate. Nearly all the rates are of silanes and germanes, and none is of Mo, W, Ru, Rh or Ir, nor of an exchange between centres, a silylation, an addition to an oxo or a transfer of O.", "In 47 random cases with a rate, most of them small, a separate search from other random starts gave one over ten times higher in 1 (2%), by 300,000 times, and over ten times lower in 2.", "DFT refines only the potential's lowest saddle for a stage, unless that fails. ", "No site's model was checked against a measurement on a surface. So a small difference between two sites may be chance."], "molecules": {"HfCl4": {"spin": "singlet", "reacting_bonds": ["Hf–Cl 2.31 Å, order 1.17"], "charges_e": ["Hf +0.66"], "dipole_D": 0.0, "symmetry_number": 12}, "cyclo[NHSiH2NHSiH2]": {"spin": "singlet", "reacting_bonds": ["Si–N 1.73 Å, order 1.05"], "charges_e": ["Si +0.42"], "dipole_D": 0.0, "symmetry_number": 4}, "Hf(NHSiH2NHSiH2Cl)Cl3": {"spin": "singlet", "reacting_bonds": ["Hf–N 2.04 Å, order 1.05", "Si–Cl 2.06 Å, order 1.15"], "charges_e": ["Hf +0.65", "Si +0.38"], "dipole_D": 3.48, "symmetry_number": 1}}, "the_parted_bond_in_the_product": "Hf–Cl 5.40 Å, order 0.00", "reaction_enthalpy_at_298_K_kJ_mol": {"ωB97M-V": -106.7, "PW6B95-D3(BJ)": -98.6, "PBE0-D3(BJ)": -104.9, "r²SCAN-D4": -98.5, "CCSD(T)": -109.5, "range": "11.0 kJ/mol, 11% of their mean size", "signs": "agree"}, "of_which_zero_point_kJ_mol": 8.3, "reaction_entropy_at_298_K_J_mol_K": -157.4, "ωB97M-V_reaction_free_energy_at_1_bar_kJ_mol": {"100 °C": -47.2, "200 °C": -30.4, "300 °C": -13.7, "400 °C": 3.0}, "paths": [{"whole_spin": "singlet", "tries": 128, "path": "The lowest found. A lower one may exist.", "stages": [{"saddle_between": "the reactants' complex and the product, by descents on the potential, whose saddle is like this one", "imaginary_mode_cm-1": "91i", "enthalpy_over_the_free_reactants_at_298_K_kJ_mol": {"ωB97M-V": -23.0, "PW6B95-D3(BJ)": -23.3, "PBE0-D3(BJ)": -27.8, "r²SCAN-D4": -20.6, "CCSD(T)": -21.8, "range": "7.2 kJ/mol, 31% of their mean size", "signs": "agree"}, "of_which_zero_point_kJ_mol": 7.7, "entropy_at_298_K_J_mol_K": -172.3, "parting": ["Hf–Cl 2.53 Å, order 0.63", "Si–N 1.94 Å, order 0.70"], "forming": ["Hf–N 2.18 Å, order 0.64", "Si–Cl 2.41 Å, order 0.55"], "charge_on_the_first_reactants_atoms_e": -0.06, "structure_Å": "Hf 0.00 0.00 0.00; Cl 0.54 0.04 2.30; Cl -2.08 -1.04 0.18; Cl 1.74 -1.30 -0.83; Cl -0.62 0.89 -2.28; N 1.94 3.43 -1.17; H 2.66 3.81 -1.76; Si 1.97 2.73 0.39; H 2.00 3.64 1.56; H 2.93 1.62 0.57; N 0.32 2.16 0.06; H -0.37 2.57 0.69; Si 0.32 3.03 -1.68; H -0.84 3.90 -1.36; H 0.47 3.14 -3.15"}], "lowest_complexes_found": [{"what": "the reactants' complex", "enthalpy_over_the_free_reactants_at_298_K_kJ_mol": {"ωB97M-V": -90.7, "PW6B95-D3(BJ)": -87.5, "PBE0-D3(BJ)": -86.7, "r²SCAN-D4": -80.8, "range": "9.9 kJ/mol, 11% of their mean size", "signs": "agree"}, "entropy_at_298_K_J_mol_K": -165.0, "parting": ["Hf–Cl 2.35 Å, order 1.05", "Si–N 1.80 Å, order 0.88"], "forming": ["Hf–N 2.33 Å, order 0.42", "Si–Cl 3.48 Å, order 0.00"], "charge_on_the_first_reactants_atoms_e": -0.18}]}], "rates": {"°C": [100, 200, 300, 400], "log10_rate_constant_cm3_per_molecule_and_s": {"ωB97M-V": [-12.3, -12.8, -13.2, -13.4], "PW6B95-D3(BJ)": [-12.2, -12.8, -13.1, -13.4], "PBE0-D3(BJ)": [-11.6, -12.3, -12.7, -13.0], "r²SCAN-D4": [-12.6, -13.1, -13.4, -13.6], "CCSD(T)": [-12.4, -13.0, -13.3, -13.5], "range": [1.0, 0.8, 0.7, 0.6]}, "ωB97M-V_log10_chance_per_collision": [-2.7, -3.3, -3.7, -3.9], "ωB97M-V_limited_at_300_°C_by": "a saddle", "ωB97M-V_tunnelling_factor_at_the_highest_saddle": [1.0, 1.0, 1.0, 1.0]}, "doubts": ["Some of these results are doubtful; see the notes after them."], "notes_on_the_results": {"doubts": ["In the product the new group has bent back and binds the metal again (Hf–N 2.43 Å, order 0.33), which lowers its enthalpy and entropy. A surface may not allow that, unless it's by a neighbouring group of the site itself.", "cyclo[NHSiH2NHSiH2] has an imaginary mode, of 164i cm⁻¹, which is counted as real. A lower structure may lie near.", "Its highest saddle lies below the free reactants in electronic energy, where transition-state theory overstates the rate. No barrier was sought on the way into the complex before it."]}, "run_times": ["search over shapes, conformers and spins, with the learned potential OrbMol-v2, 3 runs (5 to 15 atoms): 17 to 41 s each on 4 vCPUs (AMD EPYC, Intel Xeon).", "ωB97X-D3(BJ) relaxations and vibrations, and single points in four functionals, in PySCF, 2 runs (5 to 10 atoms): 181 to 187 s each on 8 vCPUs (AMD EPYC).", "ωB97X-D3(BJ) relaxations and vibrations, and single points in four functionals, in PySCF (15 atoms): 1,175 s on 16 vCPUs (AMD EPYC).", "search for a reaction's path, with the learned potential OrbMol-v2, 2 runs (15 atoms): 331 to 362 s each on 16 vCPUs (AMD EPYC).", "ωB97X-D3(BJ) saddle search and vibrations, and single points in four functionals, in PySCF (15 atoms): 1,164 s on 16 vCPUs (AMD EPYC).", "ωB97X-D3(BJ) relaxation of a complex, its vibrations, and single points in four functionals, in PySCF (15 atoms): 1,723 s on 16 vCPUs (Intel Xeon).", "CCSD(T) in a triple-zeta basis, and MP2 in that and a quadruple-zeta one, in PySCF, 2 runs (15 atoms): 5,040 to 5,222 s each on 32 vCPUs (AMD EPYC).", "CCSD(T) in a triple-zeta basis, and MP2 in that and a quadruple-zeta one, in PySCF, 2 runs (5 to 10 atoms): 256 to 264 s each on 8 vCPUs (AMD EPYC)."]}